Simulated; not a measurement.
{"material": "P4₂/mnm SnO₂(100) on P4₂/mnm MgF₂(110)", "family": "junctions of semiconductors and insulators", "design": {"substrate": "MgF2", "film": "SnO2", "fit": 1}, "method": "One abrupt interface between two stoichiometric slabs in vacuum, at 0 K, with the film strained to the substrate. Indices are on the axes of each space group's standard setting. Each crystal was relaxed beforehand in r²SCAN+rVV10 in VASP. The learned potential PET-MAD ranked its faces and endings, and with D3 chose the arrangement, and but for magnetic metals and some other magnets set the film's thinning and inner displacements and each slab's far face, which DFT holds as they are. r²SCAN+rVV10 in our DFT code (PAW, 480 eV, dipole correction) relaxed up to 6 Å on each side of the interface, and the same atoms of each slab alone, for up to three pairs of endings. The values are those of the pair with the highest work of separation less the cost of its two cuts, which is the potential's less what the bare slabs gain in DFT. Band edges are those of the unstrained bulk crystals in HSE06, plus any spin–orbit shift from r²SCAN in VASP, lined up by the atoms' potentials in each slab's middle, and followed to the interface along any field there.", "check_against_measurements": {"summary": "The valence offsets were compared with published measurements on 103 pairs, whatever face was measured, and the conduction offsets on 40, many of them derived from measured gaps. They were 0.91 and 0.93 eV off (root mean square). Half of the valence offsets were within 0.38 eV, but 19 missed by over 1 eV, and the worst by 3.9 eV. Sorted afterwards, those with a face that is said to be made neutral by a partly filled plane, or with a warning of a field, did no better than predicting no change, and those with a gap of over 6 eV were about 1.2 eV off. The work and the dipole are unchecked. About a fifth of the library was added after this comparison: most of its magnets, ordered alloys and semimetals, every crystal of over 24 atoms, and those with Pr, Nd or a noble gas.", "properties": {"valence offset": {"bar": "missed, with a mean error in a change of 0.92 eV, against a bar of 0.35 and 1.76 for predicting no change", "least_change_taken_as_resolved": "0.95 eV"}, "conduction offset": {"bar": "missed, with a mean error in a change of 0.70 eV, against a bar of 0.35 and 1.42 for predicting no change", "least_change_taken_as_resolved": "0.95 eV"}}}, "warnings": ["Nothing tests how far the two crystals would react in time, or whether this interface could be grown. Other faces, endings or oxygen contents can give very different values."], "caution": "Some of these results are doubtful; see the notes after them.", "substrate": {"formula": "MgF2", "space_group": "P4_2/mnm", "lattice_lengths_A": [4.586, 4.586, 3.027], "face": "(110)", "cells_in_the_ending": 1, "outer_planes_before_relaxing": "F, Mg₂F₂ at 1.3 Å, F at 2.6 Å", "on_the_relaxed_bare_face": "each element's outermost atom lies at a depth of 0.0 Å for F and 1.1 Å for Mg", "hse06_gap_eV": 9.63, "r2scan_rvv10_gap_without_spin_orbit_coupling_eV": 8.14, "spin_orbit_coupling_included": false, "bare_ionisation_energy_eV": 11.38, "bare_electron_affinity_eV": 1.75}, "film": {"formula": "SnO2", "space_group": "P4_2/mnm", "lattice_lengths_A": [4.752, 4.752, 3.205], "face": "(100)", "cells_in_the_ending": 1, "outer_planes_before_relaxing": "O, Sn at 0.9 Å, O at 1.8 Å, O at 2.4 Å", "on_the_relaxed_bare_face": "each element's outermost atom lies at a depth of 0.0 Å for O and 1.0 Å for Sn", "note": "The lattice lengths are the unstrained crystal's, and the bare levels the strained film's.", "hse06_gap_eV": 2.85, "r2scan_rvv10_gap_without_spin_orbit_coupling_eV": 1.75, "spin_orbit_coupling_included": true, "bare_ionisation_energy_eV": 9.12, "bare_electron_affinity_eV": 6.27}, "fit": "4 cells of SnO₂(100) on 3 of MgF₂(110), with [001] along [1-10], in 58.9 Å² and 204 atoms; the film is strained by +1.2% and −4.5% in the plane and +2.3% along its normal", "values": {"valence_offset_eV": 2.06, "conduction_offset_eV": -4.72, "work_of_separation_J_per_m2": 0.65, "shortest_distance_across_A": 1.97, "interface_dipole_eV": -0.2, "alignment": "straddling (type I), with the lower conduction edge in SnO₂ and the higher valence edge in SnO₂"}, "standard_errors": {}, "definitions": {"valence_offset_eV": "The film's valence edge less the substrate's.", "conduction_offset_eV": "The film's conduction edge less the substrate's.", "work_of_separation_J_per_m2": "The energy to part the interface into two relaxed slabs, with the film still strained.", "shortest_distance_across_A": "The shortest distance between an atom of the substrate and one of the film.", "interface_dipole_eV": "How far joining raises the film's levels against the substrate's, from where a common vacuum level puts them."}, "search": ["the learned potential PET-MAD, with D3's dispersion, relaxed 32 placings, and has a work of separation of 0.62 J/m² for this one", "MgF₂ ends, before relaxing and in one cell of its face, in F, Mg₂F₂ at 1.3 Å, F at 2.6 Å", "SnO₂ ends, before relaxing and in one cell of its face, in O, Sn at 0.9 Å, O at 1.8 Å, O at 2.4 Å"], "other_endings": [], "bonding": "shortest distance across 1.97 Å (Sn–F, the film's atom first); contacts within 1.17 times their covalent radii and 0.7 Å of both atoms' shortest: Sn–F 3.4 per nm² at 1.97–2.24 Å, O–Mg 5.1 per nm² at 2.06–2.14 Å", "structure": {"cell_A": [[0.0, 6.486, 0.0], [-9.08, 0.0, 0.0], [0.0, 0.0, 51.84]], "symbols": "F Mg Mg F F F F Mg Mg F F F F Mg Mg F F F F Mg Mg F F F F Mg Mg F F F F Mg Mg F F F F Mg Mg F F F F Mg Mg F F F F Mg Mg F F F F Mg Mg F F F F Mg Mg F F F F Mg Mg F F F F Mg Mg F F F F Mg Mg F F F F Mg Mg F F F F Mg Mg F F F F Mg Mg F F F F Mg Mg F F F O Sn O O Sn O O Sn O O Sn O O Sn O O Sn O O Sn O O Sn O O Sn O O Sn O O Sn O O Sn O O Sn O O Sn O O Sn O O Sn O O Sn O O Sn O O Sn O O Sn O O Sn O O Sn O O Sn O O Sn O O Sn O O Sn O O Sn O O Sn O O Sn O O Sn O O Sn O O Sn O", "substrate_atoms": 108, "positions_from_the_learned_potential_A": [[-6.06, 0.01, 6.5], [-6.05, 3.24, 7.91], [-4.54, 0.0, 7.65], [-4.54, 2.02, 7.7], [-4.54, 4.47, 7.69], [-6.06, 6.48, 9.06], [-6.05, 3.25, 9.81], [-6.05, 0.0, 11.03], [-4.54, 3.24, 11.11], [-4.54, 5.2, 11.07], [-4.54, 1.29, 11.06], [-6.05, 3.24, 12.36], [-6.05, 0.0, 13.04], [-6.05, 3.24, 14.32], [-4.54, 0.0, 14.32], [-4.54, 1.96, 14.32], [-4.54, 4.52, 14.32], [-6.05, 0.0, 15.6], [-6.05, 3.24, 16.29], [-6.05, 0.0, 17.57], [-4.54, 3.24, 17.57], [-4.54, 5.21, 17.57], [-4.54, 1.28, 17.57], [-6.05, 3.24, 18.85], [-6.05, 0.0, 19.53], [-6.04, 3.24, 20.83], [-4.52, 6.44, 20.77], [-4.54, 1.93, 20.9], [-4.52, 4.48, 20.74], [-6.0, 6.28, 21.97], [-5.98, 3.44, 22.82], [-6.01, 0.06, 23.83], [-4.66, 3.32, 24.34], [-4.63, 5.28, 24.18], [-4.58, 1.38, 23.93], [-6.4, 2.75, 25.43], [-3.03, 0.01, 6.5], [-3.02, 3.24, 7.91], [-1.52, 0.0, 7.65], [-1.51, 2.02, 7.7], [-1.51, 4.47, 7.69], [-3.03, 6.48, 9.06], [-3.03, 3.25, 9.81], [-3.03, 0.0, 11.03], [-1.51, 3.24, 11.11], [-1.51, 5.2, 11.07], [-1.51, 1.29, 11.06], [-3.03, 3.24, 12.36], [-3.03, 0.0, 13.04], [-3.03, 3.24, 14.32], [-1.51, 0.0, 14.32], [-1.51, 1.96, 14.32], [-1.51, 4.52, 14.32], [-3.03, 0.0, 15.6], [-3.03, 3.24, 16.29], [-3.03, 0.0, 17.57], [-1.51, 3.24, 17.57], [-1.51, 5.21, 17.57], [-1.51, 1.28, 17.57], [-3.03, 3.24, 18.85], [-3.03, 0.0, 19.53], [-3.03, 3.23, 20.93], [-1.52, 6.47, 20.89], [-1.52, 1.95, 20.9], [-1.56, 4.51, 20.76], [-3.08, 6.33, 22.12], [-3.06, 3.39, 23.06], [-3.09, 0.04, 24.14], [-1.43, 3.22, 24.18], [-1.57, 5.24, 24.55], [-1.65, 1.23, 23.71], [-1.81, 2.34, 25.92], [-0.0, 0.01, 6.5], [-9.08, 3.24, 7.91], [-7.57, 0.0, 7.65], [-7.56, 2.02, 7.7], [-7.56, 4.47, 7.69], [-0.0, 6.48, 9.06], [-0.0, 3.25, 9.81], [-9.08, 0.0, 11.03], [-7.57, 3.24, 11.11], [-7.57, 5.2, 11.07], [-7.57, 1.29, 11.06], [0.0, 3.24, 12.36], [0.0, 0.0, 13.04], [0.0, 3.24, 14.32], [-7.57, 0.0, 14.32], [-7.57, 1.96, 14.32], [-7.57, 4.52, 14.32], [0.0, 0.0, 15.6], [0.0, 3.24, 16.29], [0.0, 0.0, 17.57], [-7.57, 3.24, 17.57], [-7.57, 5.21, 17.57], [-7.57, 1.28, 17.57], [0.0, 3.24, 18.85], [0.0, 0.0, 19.53], [-0.02, 3.26, 20.8], [-7.59, 6.48, 20.83], [-7.57, 1.97, 20.84], [-7.56, 4.51, 20.75], [-0.01, 6.38, 22.15], [-0.06, 3.55, 22.73], [-9.01, 0.32, 24.21], [-7.57, 3.31, 23.9], [-7.48, 5.29, 24.22], [-7.37, 1.29, 23.46], [-8.91, 2.34, 24.78], [-1.66, 2.15, 45.34], [-1.04, 3.77, 44.33], [-9.03, 2.15, 43.47], [-2.28, 3.77, 42.73], [-3.25, 2.15, 41.87], [-8.71, 3.77, 40.97], [-1.9, 2.15, 40.34], [-0.98, 3.77, 39.44], [-0.1, 2.16, 38.5], [-2.37, 3.78, 37.95], [-3.25, 2.15, 37.01], [-8.68, 3.77, 36.07], [-1.87, 2.14, 35.51], [-0.98, 3.77, 34.58], [-0.1, 2.16, 33.64], [-2.37, 3.78, 33.09], [-3.25, 2.15, 32.14], [-8.69, 3.76, 31.23], [-1.89, 2.16, 30.63], [-0.96, 3.77, 29.72], [-0.07, 2.14, 28.76], [-2.32, 3.76, 28.21], [-3.22, 2.07, 27.28], [-8.67, 3.98, 26.43], [-6.2, 2.15, 45.34], [-5.58, 3.77, 44.33], [-4.49, 2.15, 43.47], [-6.82, 3.77, 42.73], [-7.79, 2.15, 41.87], [-4.17, 3.77, 40.97], [-6.44, 2.15, 40.34], [-5.52, 3.77, 39.44], [-4.64, 2.16, 38.5], [-6.91, 3.78, 37.95], [-7.79, 2.15, 37.01], [-4.14, 3.77, 36.07], [-6.41, 2.14, 35.51], [-5.52, 3.77, 34.58], [-4.64, 2.16, 33.64], [-6.91, 3.78, 33.09], [-7.79, 2.15, 32.14], [-4.16, 3.77, 31.22], [-6.43, 2.15, 30.62], [-5.52, 3.75, 29.71], [-4.56, 2.12, 28.79], [-6.79, 3.76, 28.13], [-7.9, 2.24, 27.1], [-3.97, 3.69, 26.23], [-1.66, 5.39, 45.34], [-1.04, 0.53, 44.33], [-9.03, 5.39, 43.47], [-2.28, 0.53, 42.73], [-3.25, 5.39, 41.87], [-8.71, 0.53, 40.97], [-1.9, 5.39, 40.34], [-0.98, 0.53, 39.44], [-0.1, 5.4, 38.5], [-2.37, 0.53, 37.95], [-3.25, 5.39, 37.01], [-8.68, 0.52, 36.07], [-1.87, 5.39, 35.51], [-0.98, 0.53, 34.58], [-0.1, 5.4, 33.64], [-2.37, 0.53, 33.09], [-3.25, 5.39, 32.14], [-8.69, 0.54, 31.24], [-1.89, 5.38, 30.65], [-0.99, 0.54, 29.75], [-0.02, 5.43, 28.93], [-2.3, 0.45, 28.21], [-3.29, 5.3, 27.31], [-8.44, 0.46, 26.21], [-6.2, 5.39, 45.34], [-5.58, 0.53, 44.33], [-4.49, 5.39, 43.47], [-6.82, 0.53, 42.73], [-7.79, 5.39, 41.87], [-4.17, 0.53, 40.97], [-6.44, 5.39, 40.34], [-5.52, 0.53, 39.44], [-4.64, 5.4, 38.5], [-6.91, 0.53, 37.95], [-7.79, 5.39, 37.01], [-4.14, 0.52, 36.07], [-6.41, 5.39, 35.51], [-5.52, 0.53, 34.58], [-4.64, 5.4, 33.64], [-6.91, 0.53, 33.09], [-7.79, 5.39, 32.14], [-4.15, 0.53, 31.21], [-6.45, 5.39, 30.59], [-5.53, 0.54, 29.71], [-4.64, 5.39, 28.78], [-6.79, 0.61, 28.09], [-7.81, 5.45, 27.41], [-3.72, 0.36, 26.13]], "relaxed_positions_A": [[-6.06, 0.01, 6.5], [-6.05, 3.24, 7.91], [-4.54, 0.0, 7.65], [-4.54, 2.02, 7.7], [-4.54, 4.47, 7.69], [-6.06, 6.48, 9.06], [-6.05, 3.25, 9.81], [-6.05, 0.0, 11.03], [-4.54, 3.24, 11.11], [-4.54, 5.2, 11.07], [-4.54, 1.29, 11.06], [-6.05, 3.24, 12.36], [-6.05, 0.0, 13.04], [-6.05, 3.24, 14.32], [-4.54, 0.0, 14.32], [-4.54, 1.96, 14.32], [-4.54, 4.52, 14.32], [-6.05, 0.0, 15.6], [-6.05, 3.24, 16.29], [-6.05, 0.0, 17.57], [-4.54, 3.24, 17.57], [-4.54, 5.21, 17.57], [-4.54, 1.28, 17.57], [-6.05, 3.24, 18.85], [-6.05, 0.0, 19.53], [-6.04, 3.24, 20.82], [-4.52, 6.44, 20.76], [-4.53, 1.93, 20.91], [-4.52, 4.48, 20.76], [-6.0, 6.28, 21.98], [-5.97, 3.44, 22.82], [-6.02, 0.06, 23.84], [-4.65, 3.32, 24.32], [-4.64, 5.28, 24.19], [-4.58, 1.38, 23.94], [-6.42, 2.73, 25.46], [-3.03, 0.01, 6.5], [-3.02, 3.24, 7.91], [-1.52, 0.0, 7.65], [-1.51, 2.02, 7.7], [-1.51, 4.47, 7.69], [-3.03, 6.48, 9.06], [-3.03, 3.25, 9.81], [-3.03, 0.0, 11.03], [-1.51, 3.24, 11.11], [-1.51, 5.2, 11.07], [-1.51, 1.29, 11.06], [-3.03, 3.24, 12.36], [-3.03, 0.0, 13.04], [-3.03, 3.24, 14.32], [-1.51, 0.0, 14.32], [-1.51, 1.96, 14.32], [-1.51, 4.52, 14.32], [-3.03, 0.0, 15.6], [-3.03, 3.24, 16.29], [-3.03, 0.0, 17.57], [-1.51, 3.24, 17.57], [-1.51, 5.21, 17.57], [-1.51, 1.28, 17.57], [-3.03, 3.24, 18.85], [-3.03, 0.0, 19.53], [-3.03, 3.23, 20.9], [-1.52, 6.46, 20.88], [-1.52, 1.95, 20.91], [-1.56, 4.51, 20.77], [-3.09, 6.33, 22.12], [-3.06, 3.4, 23.07], [-3.09, 0.04, 24.12], [-1.44, 3.23, 24.17], [-1.59, 5.24, 24.57], [-1.65, 1.23, 23.72], [-1.81, 2.33, 25.93], [-0.0, 0.01, 6.5], [-9.08, 3.24, 7.91], [-7.57, 0.0, 7.65], [-7.56, 2.02, 7.7], [-7.56, 4.47, 7.69], [-0.0, 6.48, 9.06], [-0.0, 3.25, 9.81], [-9.08, 0.0, 11.03], [-7.57, 3.24, 11.11], [-7.57, 5.2, 11.07], [-7.57, 1.29, 11.06], [0.0, 3.24, 12.36], [0.0, 0.0, 13.04], [0.0, 3.24, 14.32], [-7.57, 0.0, 14.32], [-7.57, 1.96, 14.32], [-7.57, 4.52, 14.32], [0.0, 0.0, 15.6], [0.0, 3.24, 16.29], [0.0, 0.0, 17.57], [-7.57, 3.24, 17.57], [-7.57, 5.21, 17.57], [-7.57, 1.28, 17.57], [0.0, 3.24, 18.85], [0.0, 0.0, 19.53], [-0.02, 3.27, 20.79], [-7.59, 6.47, 20.83], [-7.57, 1.97, 20.86], [-7.56, 4.51, 20.77], [-0.01, 6.38, 22.15], [-0.07, 3.55, 22.73], [-9.02, 0.32, 24.2], [-7.57, 3.3, 23.87], [-7.48, 5.28, 24.25], [-7.38, 1.29, 23.48], [-8.91, 2.36, 24.79], [-1.65, 2.16, 45.32], [-1.03, 3.78, 44.31], [-9.02, 2.16, 43.45], [-2.27, 3.78, 42.71], [-3.23, 2.16, 41.85], [-8.7, 3.78, 40.95], [-1.88, 2.16, 40.33], [-0.97, 3.78, 39.42], [-0.09, 2.16, 38.48], [-2.36, 3.79, 37.93], [-3.24, 2.16, 36.99], [-8.67, 3.77, 36.06], [-1.86, 2.15, 35.5], [-0.97, 3.78, 34.56], [-0.09, 2.16, 33.62], [-2.36, 3.79, 33.07], [-3.24, 2.16, 32.13], [-8.68, 3.77, 31.22], [-1.87, 2.17, 30.62], [-0.94, 3.78, 29.7], [-0.04, 2.15, 28.76], [-2.31, 3.77, 28.21], [-3.22, 2.07, 27.27], [-8.71, 4.0, 26.47], [-6.19, 2.16, 45.32], [-5.57, 3.78, 44.31], [-4.48, 2.16, 43.45], [-6.81, 3.78, 42.71], [-7.77, 2.16, 41.85], [-4.16, 3.78, 40.95], [-6.42, 2.16, 40.33], [-5.51, 3.78, 39.42], [-4.63, 2.16, 38.48], [-6.9, 3.79, 37.93], [-7.78, 2.16, 36.99], [-4.13, 3.77, 36.06], [-6.4, 2.15, 35.5], [-5.51, 3.78, 34.56], [-4.63, 2.16, 33.62], [-6.9, 3.79, 33.07], [-7.78, 2.16, 32.13], [-4.16, 3.78, 31.21], [-6.42, 2.15, 30.61], [-5.51, 3.76, 29.69], [-4.54, 2.13, 28.79], [-6.77, 3.78, 28.11], [-7.9, 2.26, 27.07], [-3.98, 3.69, 26.23], [-1.65, 5.4, 45.32], [-1.03, 0.54, 44.31], [-9.02, 5.4, 43.45], [-2.27, 0.54, 42.71], [-3.23, 5.4, 41.85], [-8.7, 0.54, 40.95], [-1.88, 5.4, 40.33], [-0.97, 0.54, 39.42], [-0.09, 5.41, 38.48], [-2.36, 0.54, 37.93], [-3.24, 5.4, 36.99], [-8.67, 0.53, 36.06], [-1.86, 5.4, 35.5], [-0.97, 0.54, 34.56], [-0.09, 5.41, 33.62], [-2.36, 0.54, 33.07], [-3.24, 5.4, 32.13], [-8.69, 0.55, 31.24], [-1.87, 5.39, 30.64], [-0.98, 0.55, 29.74], [0.01, 5.44, 28.93], [-2.28, 0.46, 28.19], [-3.28, 5.3, 27.3], [-8.44, 0.48, 26.2], [-6.19, 5.4, 45.32], [-5.57, 0.54, 44.31], [-4.48, 5.4, 43.45], [-6.81, 0.54, 42.71], [-7.77, 5.4, 41.85], [-4.16, 0.54, 40.95], [-6.42, 5.4, 40.33], [-5.51, 0.54, 39.42], [-4.63, 5.41, 38.48], [-6.9, 0.54, 37.93], [-7.78, 5.4, 36.99], [-4.13, 0.53, 36.06], [-6.4, 5.4, 35.5], [-5.51, 0.54, 34.56], [-4.63, 5.41, 33.62], [-6.9, 0.54, 33.07], [-7.78, 5.4, 32.13], [-4.15, 0.54, 31.21], [-6.44, 5.4, 30.59], [-5.52, 0.54, 29.69], [-4.61, 5.4, 28.78], [-6.76, 0.62, 28.07], [-7.8, 5.47, 27.4], [-3.75, 0.37, 26.13]], "largest_force_eV_per_A": 0.065}, "notes_on_the_results": {"warnings": ["The joined cell has rearranged, moving an atom of F in MgF₂ by 1.6 Å, and another search could end elsewhere.", "The crystals have begun to react or mix, and the values include that. These atoms have lost at least half of their shortest bonds to their own crystal, and are bonded to the other: 1 F of MgF₂ (from Mg to Sn)."]}, "run_times": ["structure search with the learned potential PET-MAD and D3 (204 atoms): 624 s on 16 vCPUs (AMD EPYC).", "r²SCAN+rVV10 potentials and edges of a bulk crystal in our DFT code, 2 runs (6 atoms): 3 to 6 s each on 16 vCPUs (AMD EPYC, Intel Xeon).", "HSE06 band edges of a bulk crystal in our DFT code, 2 runs (6 atoms): 5 s each on 16 vCPUs (AMD EPYC, Intel Xeon).", "r²SCAN+rVV10 relaxation of a slab in our DFT code, 3 runs (96 to 204 atoms): 65 to 901 s each on 16 vCPUs (AMD EPYC, Intel Xeon).", "r²SCAN+rVV10 single point of a slab in our DFT code, 3 runs (96 to 204 atoms): 89 to 351 s each on 16 vCPUs (AMD EPYC)."]}